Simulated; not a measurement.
{"formula": "HfSnBr6", "space_group": "P-31c", "property": "band gap", "method": {"name": "HSE06, without phonons or spin–orbit coupling, but for the values that name the coupling", "program": "dft", "known_error": "In our tests on 31 oxides and halides of Zn, Cd, Ga, In, Ge, Sn or Sb, HSE06's gap was nearly always narrower than the measured one, by 0.55 eV on average."}, "notes": ["HSE06's band edges were sought on its k-mesh, at points where the ground state's bands lie at or near their edges, and where its own levels pointed to a narrower gap. So a place that symmetry doesn't fix is usually taken from those bands, and is only rough.", "The change that spin–orbit coupling makes to the gap is from HSE06 made self-consistent with it.", "Coordinates of k are in the reciprocal axes of the conventional cell."], "values": {"band_gap_eV": 3.44, "gap_type": "indirect", "valence_top_at": "near k = (0.11, 0.06, 0)", "conduction_bottom_at": "near k = (0.17, 0.17, 0.42)", "least_direct_gap_eV": 3.48, "least_direct_gap_at": "near k = (0.17, 0.11, 0.25)", "band_gap_with_spin_orbit_eV": 3.34, "least_direct_gap_with_spin_orbit_eV": 3.37}, "structure": {"cell": {"a": 7.094, "c": 12.248}, "sites": [["Hf", "2c", "1/3", "2/3", 0.25], ["Sn", "2a", 0, 0, 0.25], ["Br", "12i", 0.0317, 0.3686, 0.1255]], "relaxed_in": "r²SCAN+rVV10", "starting_structure": "a guess, made by putting other elements into another crystal's structure, and relaxing or resizing it with learned potentials"}, "ground_state": {"method": "r²SCAN+rVV10", "program": "dft", "energy_above_hull_meV_per_atom": 0, "band_gap_eV": 2.82, "band_gap_with_spin_orbit_eV": 2.72, "magnetic_order": "none"}, "notes_on_the_results": {"notes": ["At their nearest, the two edges' k-points lie 0.26 Å⁻¹ apart."]}, "run_times": {"this_property": ["HSE06 single point with band energies, 2 runs (16 atoms): 20 s (12 k-points, bands at 5 k-points) and 34 s (32 k-points, bands at 4 k-points) on 16 vCPUs (AMD EPYC).", "HSE06+SOC single point with band energies (16 atoms, 12 k-points, bands at 5 k-points): 4.8 min on 32 vCPUs (Intel Xeon).", "Together these used 2.8 vCPU-hours."]}}